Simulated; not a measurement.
{"formula": "Fr2Pt3S4", "space_group": "Fmmm", "property": "orbital make-up of the electronic states", "method": {"name": "r²SCAN+rVV10, with Löwdin's projections of the states", "program": "our DFT code", "known_error": "In our tests on 61 crystals, our DFT code and VASP agreed within 0.05 eV on a centre and 1 point on a share nine times in ten, but another choice of orbitals often changes a share by 10 to 60% of itself, and typically moves a centre by 0.1 eV, or by 0.3 for an early metal's d and 0.7 for a metal's p."}, "notes": ["Our DFT code projects the states on free atoms' orbitals, made orthogonal by Löwdin's method, and our own script averages over energy, so counts and shares are approximate.", "A shell's centre is the mean energy of the middle 80% of its filled states, over all its element's atoms, and its marks are the means around their 10% and 90% points. Its count includes its share of the bonds, so a formally empty shell has one too.", "Energies are from the valence-band top, and states are counted down to −12 eV, or −17 for S 3p. A shell may have gaps between its marks, so its centre is a mean and needn't be a level. Weight in a distant band can pull a mark far out, and the centre too.", "The shares of the highest filled and the lowest empty state are means over any states that are degenerate with them. Those within 0.3 eV can differ, since a flatter band nearby can outweigh that state.", "The rest of the states lies in shells that aren't named, such as most elements' outer s, or in no orbital, as between the atoms. Most metals' empty p shells aren't projected on, so their neighbours' counts and shares take in part of that weight.", "These states are calculated without spin–orbit coupling, which would split Pt 5d.", "The remaining notes are on the crystal's structure and ground state.", "Nearly all the compounds of Fr from which the hull is built are copies of like elements' compounds, so a missing competing phase is likelier than usual.", "The gap in r²SCAN+rVV10 is typically 20 to 30% too narrow, by our tests."], "values": {"filled_shells": {"Pt 5d": {"electrons_per_atom": 8.7, "centre_eV": -2.63, "lower_mark_eV": -5.5, "upper_mark_eV": -0.5}, "S 3p": {"electrons_per_atom": 4.6, "centre_eV": -3.64, "lower_mark_eV": -6.2, "upper_mark_eV": -0.8}}, "shares_within_0.3_eV_of_the_valence_band_top_percent": {"Pt 5d": 63, "S 3p": 29, "the rest": 7}, "shares_within_0.3_eV_of_the_conduction_band_bottom_percent": {"S 3p": 49, "Pt 5d": 36, "the rest": 15}, "shares_of_the_highest_filled_state_percent": {"S 3p": 50, "Pt 5d": 49, "the rest": 1}, "shares_of_the_lowest_empty_state_percent": {"S 3p": 40, "Pt 5d": 35, "the rest": 26}}, "structure": {"cell": {"a": 6.443, "b": 10.972, "c": 13.789}, "sites": [["Fr", "8i", 0, 0, 0.3436], ["Pt", "4a", 0, 0, 0], ["Pt", "8e", 0.25, 0.25, 0], ["S", "16m", 0, 0.1681, 0.1067]], "relaxed_in": "r²SCAN+rVV10", "starting_structure": "a guess, made by putting other elements into another crystal's structure, with its cell estimated from like compounds, by learned potentials and a fit to DFT's volumes"}, "ground_state": {"method": "r²SCAN+rVV10", "program": "our DFT code", "energy_above_hull_meV_per_atom": 0, "magnetic_order": "none"}, "run_times": {"this_property": ["Our DFT code, r²SCAN+rVV10 single point with density of states (9 atoms, 5×5×5 k-mesh, 11×11×11 k-mesh for the density of states): 48 s on 16 vCPUs (Intel Xeon)."]}}